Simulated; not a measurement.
{"series": "Selective deposition: each precursor on a layer of HexSH [hexanethiol] on bare Ru(0001)", "what_changes": "the precursor", "about": "These values are gathered from the members' own records, and the series may have further members that aren't given here. A pair of members is compared in the methods that have both. The methods disagree on it if two put it in opposite orders, each by more than any stated margin, and it's otherwise too close to tell if one is within that margin. Signs are counted likewise. A percentage is null where the mean size is within the margin. Agreement between methods doesn't show that they're right.", "quantities": [{"quantity": "the whole precursor's adsorption energy on the full layer, in eV", "methods_and_checks": ["Plane-wave PAW DFT on slabs in the DFT code. Learned potentials proposed the structures, r²SCAN+rVV10 converged them, and any other method is a single point on those. Energies have no zero-point terms. Each member has the fastest of its searched reactions, by transition-state theory at 250 °C and 10 Pa, so the sort can change along the series. A product can fall back until its by-product leaves, or until a further step uses it up, which is assumed to take a second. An H atom that splits off an arriving molecule on a metal is assumed not to return. The layer is one packing in a small periodic cell, on an ideal slab, and a missing molecule repeats in every cell. A real layer has a range of gaps, and boundaries and dirt, and can spread aside to make room. A co-reactant can also change it, as by hydrolysing a silane's remaining ligands. So these numbers don't say whether a real film grows. No barrier in a layer has been checked against a measurement. Forty cases on layers were searched again, from another seed and with twice the effort. In r²SCAN+rVV10, 76 bound states moved by 0.06 eV on average (5% of the binding), and three were lower by 0.2 to 0.9 eV. 126 reactions' tops moved by 0.15 eV (13% of their mean distance from the gas's level): 12 were lower by 0.2 to 1.3 eV, and 14 higher by 0.2 to 1.0. So the fastest rate at 250 °C moved over a hundredfold on 17 of 75 faces. Both searches share their potentials and their rules for sites, and can miss the same path. These are calculated steps on ideal slabs, and no forecast of whether or where a film grows, even where the methods agree. A rule that we built on such steps called 22 of 50 published cases of selective deposition rightly (44%), where always saying “no selectivity” gets 25."], "members": [{"member": "HfCl₄ [hafnium tetrachloride]", "r²SCAN+rVV10": -0.29, "rev-vdW-DF2": -0.25, "optB88-vdW": -0.4}, {"member": "Ru(tmm)(CO)₃ [tricarbonyl(trimethylenemethane)ruthenium]", "r²SCAN+rVV10": -0.32, "rev-vdW-DF2": -0.25, "optB88-vdW": -0.41}, {"member": "RuO₄ [ruthenium tetroxide]", "note": "It's held by a transfer of charge, with no bond, and so this depends on its coverage.", "r²SCAN+rVV10": -1.12, "rev-vdW-DF2": -0.94, "optB88-vdW": -1.11}]}, {"quantity": "the energy of the fastest reaction's top on the full layer, from the reactants, in eV", "methods_and_checks": ["Plane-wave PAW DFT on slabs in the DFT code. Learned potentials proposed the structures, r²SCAN+rVV10 converged them, and any other method is a single point on those. Energies have no zero-point terms. Each member has the fastest of its searched reactions, by transition-state theory at 250 °C and 10 Pa, so the sort can change along the series. A product can fall back until its by-product leaves, or until a further step uses it up, which is assumed to take a second. An H atom that splits off an arriving molecule on a metal is assumed not to return. The layer is one packing in a small periodic cell, on an ideal slab, and a missing molecule repeats in every cell. A real layer has a range of gaps, and boundaries and dirt, and can spread aside to make room. A co-reactant can also change it, as by hydrolysing a silane's remaining ligands. So these numbers don't say whether a real film grows. No barrier in a layer has been checked against a measurement. Forty cases on layers were searched again, from another seed and with twice the effort. In r²SCAN+rVV10, 76 bound states moved by 0.06 eV on average (5% of the binding), and three were lower by 0.2 to 0.9 eV. 126 reactions' tops moved by 0.15 eV (13% of their mean distance from the gas's level): 12 were lower by 0.2 to 1.3 eV, and 14 higher by 0.2 to 1.0. So the fastest rate at 250 °C moved over a hundredfold on 17 of 75 faces. Both searches share their potentials and their rules for sites, and can miss the same path. These are calculated steps on ideal slabs, and no forecast of whether or where a film grows, even where the methods agree. A rule that we built on such steps called 22 of 50 published cases of selective deposition rightly (44%), where always saying “no selectivity” gets 25."], "members": [{"member": "HfCl₄ [hafnium tetrachloride]", "note": "[C₆H₁₃S]* + HfCl₄ → Cl* + [C₆H₁₃S]HfCl₃, where the inhibitor's group is in square brackets. Its top is a constrained structure, and no saddle.", "r²SCAN+rVV10": 2.2, "rev-vdW-DF2": 2.72, "optB88-vdW": 2.48}, {"member": "Ru(tmm)(CO)₃ [tricarbonyl(trimethylenemethane)ruthenium]", "note": "Ru(tmm)(CO)₃ → Ru(tmm)(CO)₂* + CO*. Somewhere on its path inhibitors have moved across the face, with no barrier calculated for that.", "r²SCAN+rVV10": 1.82, "rev-vdW-DF2": 2.45, "optB88-vdW": 2.54}, {"member": "RuO₄ [ruthenium tetroxide]", "note": "[C₆H₁₃S]* + RuO₄ → [C₆H₁₃S]ORuO₃*, where the inhibitor's group is in square brackets. Its top is a constrained structure, and no saddle.", "r²SCAN+rVV10": -0.49, "rev-vdW-DF2": 0.03, "optB88-vdW": -0.19}]}, {"quantity": "the whole precursor's adsorption energy on the layer with one molecule missing, in eV", "methods_and_checks": ["Plane-wave PAW DFT on slabs in the DFT code. Learned potentials proposed the structures, r²SCAN+rVV10 converged them, and any other method is a single point on those. Energies have no zero-point terms. Each member has the fastest of its searched reactions, by transition-state theory at 250 °C and 10 Pa, so the sort can change along the series. A product can fall back until its by-product leaves, or until a further step uses it up, which is assumed to take a second. An H atom that splits off an arriving molecule on a metal is assumed not to return. The layer is one packing in a small periodic cell, on an ideal slab, and a missing molecule repeats in every cell. A real layer has a range of gaps, and boundaries and dirt, and can spread aside to make room. A co-reactant can also change it, as by hydrolysing a silane's remaining ligands. So these numbers don't say whether a real film grows. No barrier in a layer has been checked against a measurement. Forty cases on layers were searched again, from another seed and with twice the effort. In r²SCAN+rVV10, 76 bound states moved by 0.06 eV on average (5% of the binding), and three were lower by 0.2 to 0.9 eV. 126 reactions' tops moved by 0.15 eV (13% of their mean distance from the gas's level): 12 were lower by 0.2 to 1.3 eV, and 14 higher by 0.2 to 1.0. So the fastest rate at 250 °C moved over a hundredfold on 17 of 75 faces. Both searches share their potentials and their rules for sites, and can miss the same path. These are calculated steps on ideal slabs, and no forecast of whether or where a film grows, even where the methods agree. A rule that we built on such steps called 22 of 50 published cases of selective deposition rightly (44%), where always saying “no selectivity” gets 25."], "members": [{"member": "HfCl₄ [hafnium tetrachloride]", "r²SCAN+rVV10": -0.53, "rev-vdW-DF2": -0.45, "optB88-vdW": -0.68}, {"member": "Ru(tmm)(CO)₃ [tricarbonyl(trimethylenemethane)ruthenium]", "r²SCAN+rVV10": -0.59, "rev-vdW-DF2": -0.5, "optB88-vdW": -0.79}, {"member": "RuO₄ [ruthenium tetroxide]", "r²SCAN+rVV10": -4.23, "rev-vdW-DF2": -3.62, "optB88-vdW": -3.74}]}, {"quantity": "the energy of the fastest reaction's top on the layer with one molecule missing, from the reactants, in eV", "methods_and_checks": ["Plane-wave PAW DFT on slabs in the DFT code. Learned potentials proposed the structures, r²SCAN+rVV10 converged them, and any other method is a single point on those. Energies have no zero-point terms. Each member has the fastest of its searched reactions, by transition-state theory at 250 °C and 10 Pa, so the sort can change along the series. A product can fall back until its by-product leaves, or until a further step uses it up, which is assumed to take a second. An H atom that splits off an arriving molecule on a metal is assumed not to return. The layer is one packing in a small periodic cell, on an ideal slab, and a missing molecule repeats in every cell. A real layer has a range of gaps, and boundaries and dirt, and can spread aside to make room. A co-reactant can also change it, as by hydrolysing a silane's remaining ligands. So these numbers don't say whether a real film grows. No barrier in a layer has been checked against a measurement. Forty cases on layers were searched again, from another seed and with twice the effort. In r²SCAN+rVV10, 76 bound states moved by 0.06 eV on average (5% of the binding), and three were lower by 0.2 to 0.9 eV. 126 reactions' tops moved by 0.15 eV (13% of their mean distance from the gas's level): 12 were lower by 0.2 to 1.3 eV, and 14 higher by 0.2 to 1.0. So the fastest rate at 250 °C moved over a hundredfold on 17 of 75 faces. Both searches share their potentials and their rules for sites, and can miss the same path. These are calculated steps on ideal slabs, and no forecast of whether or where a film grows, even where the methods agree. A rule that we built on such steps called 22 of 50 published cases of selective deposition rightly (44%), where always saying “no selectivity” gets 25."], "members": [{"member": "HfCl₄ [hafnium tetrachloride]", "note": "[C₆H₁₃S]* + HfCl₄ → Cl* + [C₆H₁₃S]HfCl₃*, where the inhibitor's group is in square brackets. Its top is a constrained structure, and no saddle.", "r²SCAN+rVV10": 0.32, "rev-vdW-DF2": 0.49, "optB88-vdW": 0.12}, {"member": "Ru(tmm)(CO)₃ [tricarbonyl(trimethylenemethane)ruthenium]", "note": "Ru(tmm)(CO)₃ → Ru(tmm)(CO)₂* + CO*. Its top is a constrained structure, and no saddle. Somewhere on its path inhibitors have moved across the face, with no barrier calculated for that.", "r²SCAN+rVV10": 0.46, "rev-vdW-DF2": 0.95, "optB88-vdW": 0.64}, {"member": "RuO₄ [ruthenium tetroxide]", "note": "RuO₄ → its products* (Ru–O parted). It's taken to have no barrier, which DFT didn't test."}]}]}